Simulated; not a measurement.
{"formula": "K2TeSe", "space_group": "Pnma", "property": "Bader charges", "method": {"name": "r²SCAN+rVV10, with Bader's analysis of the density", "program": "our DFT code", "known_error": "In our tests on over 100 crystals, our DFT code's and VASP's mean charges of an element differed by 0.01 e in the median, and by about 0.3 e at most, in perchlorates, where our DFT code's match a calculation with all the electrons."}, "notes": ["A Bader charge is not an oxidation state: in a salt it's usually smaller, and in an alloy it also counts how the atoms share the space.", "Our own script averages the atoms' charges, and gives any maximum of the density on a bond between two like atoms of a non-metal or metalloid to those atoms.", "The values leave out spin–orbit coupling.", "The remaining notes are on the crystal's structure and ground state.", "The gap in r²SCAN+rVV10 is typically 20 to 30% too narrow, by our tests."], "values": {"mean_charges_e": {"K": 0.79, "Te": -0.59, "Se": -0.99}, "mean_basin_volumes_Å3": {"K": 22.7, "Te": 50.9, "Se": 38.8}}, "structure": {"cell": {"a": 9.253, "b": 9.339, "c": 6.254}, "sites": [["K", "8d", 0.1255, 0.0441, 0.2491], ["Te", "4c", 0.1251, 0.25, 0.7461], ["Se", "4c", 0.375, 0.25, 0.4714]], "relaxed_in": "r²SCAN+rVV10", "starting_structure": "a guess, made by putting other elements into another crystal's structure, and relaxing or resizing it with learned potentials"}, "ground_state": {"method": "r²SCAN+rVV10", "program": "our DFT code", "energy_above_hull_meV_per_atom": 0, "magnetic_order": "none"}, "run_times": {"this_property": ["Our DFT code, r²SCAN+rVV10 single point with Bader charges (16 atoms, 72 k-points): 7 s on 16 vCPUs (AMD EPYC)."]}}